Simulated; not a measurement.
{"property": "nucleation of a metal on a surface: a small cluster, flat against heaped", "metal": "Pt", "atoms": 5, "substrate": "monolayer WSe₂", "series": ["Pt clusters on monolayer WSe₂, by the number of atoms", "Clusters of 5 atoms on monolayer WSe₂, by the metal", "Clusters of 5 Pt atoms, by the substrate"], "slab": "It's one free-standing layer. Its cell has 48 atoms.", "method": "Plane-wave PAW DFT, with a dipole correction, a 2×2 k-mesh and 0.03 eV of Gaussian smearing, from which the energies are extrapolated to none. r²SCAN+rVV10 (cutoff 570 eV) chose the structures. PBEsol (420 eV) and rev-vdW-DF2 (420 eV) relaxed those again wherever they give a value, with no wider search. Each of these has its own lattice constant. In the DFT code each final energy had a search for lower electronic states with collinear spins, which doesn't try every magnetic order. There is no spin–orbit, zero-point or thermal term, and no vibrations were calculated. The free atom is in each method's lowest state, which needn't be the real atom's.", "search": "The learned potentials PET-MAD-S v1.6.0 and PET-OMat-S v1.0.0 (with D3) and a third one relaxed 470 random, grown and altered starts, and any that split or came within 4.3 Å of its periodic image was dropped. r²SCAN+rVV10 at 450 eV on a 1×1 k-mesh shifted off Γ began to relax 22 of their low structures, and went on with 7, of which 2 had the full settings. A potential also chose some of the relaxations' steps, but every structure here ends on DFT's own forces (at most 0.06 eV/Å, or 0.08 in the other relaxed methods).", "definitions": "A cluster is heaped if an atom sits on top of others, or stands over 1.2 Å above one and clearly further from the slab, so an upright one counts. Any other is called flat, and can be tilted, puckered or even three-dimensional. Either may be a saddle. One under which a bond of the slab has parted counts apart, as reacted. Reactions, alloying and defects weren't searched for. But for their difference, the energies are of the lower of flat and heaped, and a positive binding is a gain.", "known_errors": "This method missed our own marks against measurements. In r²SCAN+rVV10, dimers' binding on metals had a median error of 47% (0.09 eV; always guessing the measured median gives 34%), too strong in 6 of 14, with the right sign in 10 of 11 changes over 0.1 eV. Lone atoms' binding, nearly all on metals, had a median error of 26% (0.53 eV; always guessing the measured median gives 15%), too strong in 21 of 26, with the right sign in 48 of 62 changes over 0.1 eV. Whether the flat cluster of six is the lower gave the observed wetting in 50 of 59 pairs, and wrongly said 'wets' in 9 and 'does not wet' in 0, while guessing that metals alone are wetted gets 50. No nitride, silica or passivated face was among these. A search of twice the effort from another seed, on 25 random pairs of this sort, ended over 0.1 eV lower for 8 of 129 structures and as much higher for 1 (by at most 1.2 eV, or 11% of that one's binding against free atoms). It found 6 forms that the first hadn't, and missed 3. With a denser mesh (and a metal one layer thicker) or a wider sheet, the binding per atom of 12 clusters of four against free atoms moved by at most 0.09 eV (2%). Heaped less flat moved by at most 0.11 eV (10% of its mean size), but for one case whose new search missed the lowest heap, by 2.0 eV.", "doubts": ["Some of these results are doubtful; see the notes after them."], "energies_eV": {"heaped less flat, for the whole cluster (positive if flat is lower)": {"r²SCAN+rVV10": -1.4}, "binding per atom, against lone adatoms": {"r²SCAN+rVV10": 1.18, "PBEsol": 1.0, "rev-vdW-DF2": 1.12}, "binding of the last atom, against a lone adatom": {"r²SCAN+rVV10": 1.35, "PBEsol": 1.29, "rev-vdW-DF2": 1.37}, "energy per atom over the bulk metal": {"r²SCAN+rVV10": 2.26, "PBEsol": 2.24, "rev-vdW-DF2": 2.11}, "binding per atom, against free atoms": {"r²SCAN+rVV10": 3.85, "PBEsol": 4.17, "rev-vdW-DF2": 3.79}, "binding against two clusters, of 3 and 2 atoms": {"r²SCAN+rVV10": 3.02, "PBEsol": 2.95, "rev-vdW-DF2": 2.85}}, "agreement_on_the_sign": {"binding per atom, against lone adatoms": "all 3 methods agree"}, "changes_of_form": ["In PBEsol the flat cluster became heaped.", "In rev-vdW-DF2 the flat cluster became heaped.", "Of the flat structures that r²SCAN+rVV10 followed, 3 became heaped. So the one that is given may be barely stable, or a saddle."], "structures_in_r²SCAN+rVV10": {"surface_cell_ang": [[13.2, 0.0], [6.6, 11.43]], "flat": {"shape": "planar", "raised_atoms": 0, "distances_between_neighbours_ang": [2.53, 2.56, 2.56, 2.59, 2.59, 2.66, 2.66], "each_atom's_nearest_in_the_slab_ang": ["Se 2.52", "Se 2.34", "Se 2.34", "Se 2.38", "Se 2.38"], "heights_over_the_clean_slab's_highest_atom_but_H_ang": [2.47, 2.21, 2.21, 2.27, 2.27], "largest_move_of_a_slab_atom_but_H_ang": 0.06, "bader_charge_e": -0.41, "atoms'_Hirshfeld_moments_muB": [0.6, 0.1, 0.1, 0.3, 0.3], "moment_of_the_cell_muB": 2.0, "highest_filled_and_lowest_empty_level_on_the_mesh_from_the_vacuum_eV": [-5.21, -4.79], "binding_within_the_cluster_lifted_off_and_frozen_eV": 14.52, "binding_of_that_frozen_cluster_to_the_slab_eV": 3.32, "distance_to_its_periodic_image_ang": 8.0, "atoms_from_its_middle_ang": ["Pt 0.85 0.49 0.19", "Pt -1.79 0.43 -0.08", "Pt -0.53 -1.77 -0.08", "Pt -0.55 2.66 -0.01", "Pt 2.03 -1.81 -0.02"], "nearest_slab_atoms_ang": ["Se -2.54 0.46 -2.29", "Se -0.88 -2.43 -2.29", "Se 2.48 -2.40 -2.27", "Se -0.84 3.35 -2.27", "Se 0.84 0.48 -2.33"]}, "heaped": {"shape": "three-dimensional", "raised_atoms": 1, "distances_between_neighbours_ang": [2.53, 2.55, 2.55, 2.59, 2.59, 2.61, 2.62, 2.78], "each_atom's_nearest_in_the_slab_ang": ["Se 2.34", "Se 2.35", "Se 2.35", "Se 4.75", "Se 2.35"], "heights_over_the_clean_slab's_highest_atom_but_H_ang": [2.27, 2.19, 2.29, 4.3, 2.27], "largest_move_of_a_slab_atom_but_H_ang": 0.07, "bader_charge_e": -0.33, "atoms'_Hirshfeld_moments_muB": [0.4, 0.4, 0.5, 0.1, 0.4], "moment_of_the_cell_muB": 2.0, "highest_filled_and_lowest_empty_level_on_the_mesh_from_the_vacuum_eV": [-4.79, -4.32], "binding_within_the_cluster_lifted_off_and_frozen_eV": 14.76, "binding_of_that_frozen_cluster_to_the_slab_eV": 4.49, "distance_to_its_periodic_image_ang": 9.6, "atoms_from_its_middle_ang": ["Pt 0.83 1.13 -0.39", "Pt 2.01 -1.18 -0.48", "Pt -1.79 1.04 -0.38", "Pt -0.47 0.27 1.64", "Pt -0.58 -1.27 -0.39"], "nearest_slab_atoms_ang": ["Se 1.19 1.29 -2.70", "Se -0.52 -1.67 -2.70", "Se -2.18 1.27 -2.68", "Se 2.82 -1.62 -2.64"]}}, "lone_adatom": {"binding_against_the_free_atom_eV": {"r²SCAN+rVV10": 2.67, "PBEsol": 3.18, "rev-vdW-DF2": 2.67}, "in_r²SCAN+rVV10": {"each_atom's_nearest_in_the_slab_ang": ["Se 2.39, Se 2.39, Se 2.39"], "heights_over_the_clean_slab's_highest_atom_but_H_ang": [1.21], "largest_move_of_a_slab_atom_but_H_ang": 0.21, "bader_charge_e": -0.17, "atoms'_Hirshfeld_moments_muB": [0.0], "moment_of_the_cell_muB": 0.0, "highest_filled_and_lowest_empty_level_on_the_mesh_from_the_vacuum_eV": [-5.28, -3.66]}}, "free_atom's_unpaired_electrons": {"r²SCAN+rVV10": 2.0, "PBEsol": 2.0, "rev-vdW-DF2": 2.0, "HSE06+D3(BJ)": 2.0}, "bulk_metal_cohesive_energy_eV": {"r²SCAN+rVV10": 6.11, "PBEsol": 6.41, "rev-vdW-DF2": 5.9}, "clean_slab_in_r²SCAN+rVV10": {"band_edges_from_the_vacuum_on_a_3x3_mesh_through_Gamma_eV": [-5.35, -3.64]}, "other_runs": "Those of the lone adatom, the clean slab and the other references are in this pair's record of two atoms, and each smaller cluster's in its own.", "notes_on_the_results": {"doubts": ["The program questioned the state or energy of the free atom in PBEsol (fractionally_occupied_shell) and the free atom in rev-vdW-DF2 (fractionally_occupied_shell)."]}, "run_times": ["relaxations with a learned potential, and not DFT, 5 runs (53 atoms): 1 to 13 s each on one shared H100.", "search for a cluster's structures on the learned potential PET-MAD-S v1.6.0 (53 atoms): 200 s on 8 vCPUs (AMD EPYC).", "search for a cluster's structures on the learned potential PET-OMat-S v1.0.0 (53 atoms): 162 s on 8 vCPUs (AMD EPYC).", "r²SCAN+rVV10 points of a first look at a cluster, in the DFT code, 11 runs (53 atoms): 108 to 202 s each on 8 vCPUs (AMD EPYC).", "r²SCAN+rVV10 points of a first look at a cluster (first steps chosen on PET-MAD-S v1.6.0, corrected to them), in the DFT code, 4 runs (53 atoms): 149 to 265 s each on 8 vCPUs (AMD EPYC).", "r²SCAN+rVV10 points of a first look at a cluster (first steps chosen on PET-OMat-S v1.0.0, corrected to them), in the DFT code, 7 runs (53 atoms): 124 to 236 s each on 8 vCPUs (AMD EPYC).", "r²SCAN+rVV10 points that relax a cluster (first steps chosen on PET-OMat-S v1.0.0, corrected to them), in the DFT code, 4 runs (53 atoms): 670 to 1,005 s each on 8 vCPUs (AMD EPYC).", "r²SCAN+rVV10 points that relax a cluster (first steps chosen on PET-MAD-S v1.6.0, corrected to them), in the DFT code, 3 runs (53 atoms): 86 to 649 s each on 8 vCPUs (AMD EPYC).", "r²SCAN+rVV10 points that relax a cluster, with the search for lower states (first steps chosen on PET-MAD-S v1.6.0, corrected to them), in the DFT code (53 atoms): 1,089 s on 16 vCPUs (AMD EPYC).", "r²SCAN+rVV10 points that relax a cluster, with the search for lower states (first steps chosen on PET-OMat-S v1.0.0, corrected to them), in the DFT code (53 atoms): 1,371 s on 16 vCPUs (AMD EPYC).", "PBEsol points that relax a cluster, with the search for lower states (first steps chosen on PET-MAD-S v1.6.0, corrected to them), in the DFT code (53 atoms): 692 s on 16 vCPUs (AMD EPYC).", "rev-vdW-DF2 points that relax a cluster, with the search for lower states (first steps chosen on PET-MAD-S v1.6.0, corrected to them), in the DFT code (53 atoms): 616 s on 16 vCPUs (AMD EPYC).", "r²SCAN+rVV10 single points of a cluster lifted off its slab, with the search for lower states, in the DFT code, 2 runs (5 atoms): 296 to 332 s each on 8 vCPUs (AMD EPYC).", "PBEsol points that relax a cluster, with the search for lower states (first steps chosen on PET-OMat-S v1.0.0, corrected to them), in the DFT code (53 atoms): 458 s on 16 vCPUs (AMD EPYC).", "rev-vdW-DF2 points that relax a cluster, with the search for lower states (first steps chosen on PET-OMat-S v1.0.0, corrected to them), in the DFT code (53 atoms): 426 s on 16 vCPUs (AMD EPYC)."]}